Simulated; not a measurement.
{"formula": "Ra2NpS4", "space_group": "Pbam", "property": "effective masses", "method": {"name": "r²SCAN+rVV10 without spin–orbit coupling or phonons, as the bare bands' conductivity masses, averaged over each edge's carriers at 300 K", "program": "The DFT code and BoltzTraP2 26.3.1"}, "notes": ["A carrier's mass is the harmonic mean over directions.", "The distance to the next band is the least at one k-point, among the states within 0.1 eV of the edge.", "A density-of-states mass is that of one band with both spins which would hold as many carriers.", "The moments are held in their order, which a real crystal may have lost at 300 K. Another order, even of nearly the same energy, can halve or double a heavy mass.", "In reality an actinide's 5f bands are much changed by spin–orbit coupling and by correlation, which are left out, so the figures for any edge that is made of them are only a rough guide.", "Coordinates of k are in the reciprocal axes of the conventional cell.", "The remaining notes are on the crystal's structure and ground state.", "Nearly all the compounds of Ra from which the hull is built are copies of like elements' compounds, so a missing competing phase is likelier than usual.", "A partly filled 5f shell has several states in r²SCAN, and a calculation can end in one that is up to 0.1 eV per atom above the lowest, with another gap and another ranking of the magnetic orders.", "The ground state's moments on neptunium are the spins alone, without the orbital moments that spin–orbit coupling brings. The real moments on neptunium, and their order, may be quite different, or they may vanish.", "r²SCAN puts the filled 5f levels of neptunium too high and the empty ones too low, so the real gap may be much wider than r²SCAN's.", "r²SCAN+rVV10 can choose the wrong magnetic order, or give one to a crystal that really has none."], "caution": "Some of these results are doubtful; see the notes after them.", "structure": {"cell": {"a": 7.937, "b": 12.588, "c": 4.334}, "sites": [["Ra", "4g", 0.0745, 0.3216, 0], ["Np", "2b", 0, 0, 0.5], ["S", "4g", 0.2089, 0.0503, 0], ["S", "4h", 0.135, 0.8084, 0.5]], "relaxed_in": "r²SCAN+rVV10", "starting_structure": "a guess, made by putting other elements into a known structure and scaling its cell"}, "values": {"electron_mass_mₑ": 9.3, "electron_masses_by_direction_mₑ": {"along c": 4.4, "along b": 18, "along a": 27}, "electron_density_of_states_mass_mₑ": 7.3, "effective_density_of_conduction_states_at_300_K_per_cm3": 5e+20, "conduction_bottom_at": "zone-boundary point k = (0, 0, 0.5)", "distance_to_the_next_conduction_band_of_its_spin_eV": 0.0, "distance_to_the_conduction_bottom_of_the_other_spin_eV": 0.92, "hole_mass_mₑ": 6.9, "hole_masses_by_direction_mₑ": {"along a": 3.0, "along c": 19, "along b": 21}, "hole_density_of_states_mass_mₑ": 5.5, "effective_density_of_valence_states_at_300_K_per_cm3": 3.2e+20, "valence_top_at": "zone-boundary point k = (0, 0, 0.5)", "distance_to_the_next_valence_band_of_its_spin_eV": 0.0, "distance_to_the_valence_top_of_the_other_spin_eV": 0.78}, "ground_state": {"method": "r²SCAN+rVV10", "program": "dft", "energy_above_hull_meV_per_atom": 48, "magnetic_order": "ferromagnetic", "kind_of_order_is_decided_in_this_method": false}, "notes_on_the_results": {"notes": ["HSE06 puts the valence top at zone-boundary point k = (0.5, 0.5, 0.5), so the holes' masses may differ from these.", "The gap of these bands, 1.01 eV, is well under HSE06's, 2.42, so their edges may be other states than the real ones, or have other shapes.", "The remaining notes are on the crystal's structure and ground state.", "The magnetic order is undecided, since the lowest states are too close to rank with confidence.", "The gap depends on the order: in r²SCAN+rVV10 and on the same k-points, another state, with opposed spins and no net moment, has a gap that is 0.10 eV wider."], "on_the_method": {"known_error": "We have no test on magnets or on bands as narrow as its electrons' and holes', whose masses depend strongly on the functional, and whose real carriers often hop as small polarons."}}, "run_times": {"this_property": ["r²SCAN+rVV10 single point with band energies, 6 runs (14 atoms, 96 k-points, spin-polarised): from 94 s (bands at 12 k-points) to 4.8 min (bands at 320 k-points) on 16 vCPUs (Intel Xeon), summing to 17 min.", "BoltzTraP2, band interpolation and Boltzmann transport (14 atoms, 12 bands, 366 irreducible k-points): 13 s on 4 vCPUs (AMD EPYC).", "Together these used 4.5 vCPU-hours."]}}